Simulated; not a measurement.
{"formula": "Pt2PoSe3", "space_group": "C2/m", "property": "Bader charges", "method": {"name": "r²SCAN+rVV10, with Bader's analysis of the density", "program": "our DFT code", "known_error": "In our tests on over 100 crystals, our DFT code's and VASP's mean charges of an element differed by 0.01 e in the median, and by about 0.3 e at most, in perchlorates, where our DFT code's match a calculation with all the electrons."}, "notes": ["Sites are numbered by element in the order of the structure's list, and are given only where an element's atoms differ by 0.05 e or more.", "A Bader charge is not an oxidation state: in a salt it's usually smaller, and in an alloy it also counts how the atoms share the space.", "Our own script averages the atoms' charges, and gives any maximum of the density on a bond between two like atoms of a non-metal or metalloid to those atoms.", "Electrons between the atoms, as in an electride, count as an atom's unless the density has a maximum there.", "The values leave out spin–orbit coupling.", "The remaining notes are on the crystal's structure and ground state.", "Nearly all the compounds of Po from which the hull is built are copies of like elements' compounds, so a missing competing phase is likelier than usual."], "caution": "The crystal's structure or ground state is in some doubt; see the notes after the results.", "structure": {"cell": {"a": 15.532, "b": 3.796, "c": 12.436, "beta": 125.65}, "sites": [["Pt", "4i", 0.1246, 0, 0.3826], ["Pt", "4i", 0.3695, 0, 0.125], ["Po", "4i", 0.0795, 0, 0.6917], ["Se", "4i", 0.1773, 0, 0.0374], ["Se", "4i", 0.3149, 0, 0.4541], ["Se", "4i", 0.4367, 0, 0.7815]], "relaxed_in": "r²SCAN+rVV10", "starting_structure": "a guess, made by putting other elements into another crystal's structure, with its cell estimated from like compounds, by learned potentials and a fit to DFT's volumes"}, "values": {"mean_charges_e": {"Pt": -0.01, "Po": 0.48, "Se": -0.15}, "charges_of_unlike_sites_e": {"Pt1": 0.04, "Pt2": -0.07, "Se1": -0.16, "Se2": -0.19, "Se3": -0.1}, "mean_basin_volumes_Å3": {"Pt": 18.8, "Po": 30.2, "Se": 27.0}}, "ground_state": {"method": "r²SCAN+rVV10", "program": "our DFT code", "energy_above_hull_meV_per_atom": 48, "magnetic_order": "none"}, "notes_on_the_results": {"notes": ["The remaining notes are on the crystal's structure and ground state.", "The ground state's bands, in r²SCAN+rVV10, touch or overlap only slightly, and that functional can close a real gap.", "Spin–orbit coupling takes the ground state's density of states at the Fermi level from 0.10 to 0.22 per eV per atom."]}, "run_times": {"this_property": ["Our DFT code, r²SCAN+rVV10 single point with Bader charges (12 atoms, 300 k-points): 50 s on 16 vCPUs (Intel Xeon)."]}}